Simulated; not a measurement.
{"material": "R-3 MgTiO₃(10-14) on R-3c NdAlO₃(11-20)", "family": "junctions of semiconductors and insulators", "design": {"substrate": "NdAlO3", "film": "MgTiO3", "fit": 1}, "method": "One abrupt interface between two stoichiometric slabs in vacuum, at 0 K, with the film strained to the substrate. Indices are on the axes of each space group's standard setting. Each crystal was relaxed beforehand in r²SCAN+rVV10 in VASP. The learned potential PET-MAD ranked its faces and endings, and with D3 chose the arrangement, and but for magnetic metals and some other magnets set the film's thinning and inner displacements and each slab's far face, which DFT holds as they are. r²SCAN+rVV10 in our DFT code (PAW, 480 eV, dipole correction) relaxed up to 6 Å on each side of the interface, and the same atoms of each slab alone, for up to three pairs of endings. The values are those of the pair with the highest work of separation less the cost of its two cuts, which is the potential's less what the bare slabs gain in DFT. Band edges are those of the unstrained bulk crystals in HSE06, plus any spin–orbit shift from r²SCAN in VASP, lined up by the atoms' potentials in each slab's middle, and followed to the interface along any field there.", "check_against_measurements": {"summary": "The valence offsets were compared with published measurements on 103 pairs, whatever face was measured, and the conduction offsets on 40, many of them derived from measured gaps. They were 0.91 and 0.93 eV off (root mean square). Half of the valence offsets were within 0.38 eV, but 19 missed by over 1 eV, and the worst by 3.9 eV. Sorted afterwards, those with a face that is said to be made neutral by a partly filled plane, or with a warning of a field, did no better than predicting no change, and those with a gap of over 6 eV were about 1.2 eV off. The work and the dipole are unchecked. About a fifth of the library was added after this comparison: most of its magnets, ordered alloys and semimetals, every crystal of over 24 atoms, and those with Pr, Nd or a noble gas.", "properties": {"valence offset": {"bar": "missed, with a mean error in a change of 0.92 eV, against a bar of 0.35 and 1.76 for predicting no change", "least_change_taken_as_resolved": "0.95 eV"}, "conduction offset": {"bar": "missed, with a mean error in a change of 0.70 eV, against a bar of 0.35 and 1.42 for predicting no change", "least_change_taken_as_resolved": "0.95 eV"}}}, "known_limit": "Our DFT code often warns that a k-mesh, which is shifted off Γ, lacks the crystal's symmetry. For 107 bulk crystals with that warning, the HSE06 gaps were within 0.1 eV of VASP's. Its effect on the slabs is untested.", "warnings": ["The 4f electrons of Nd are held in the core, as for a trivalent atom, by pslibrary's PAW files with an added f projector that was set by agreement with VASP.", "In real NdAlO₃, 4f levels can lie inside this gap, which may then be narrower by half an eV or more, and neither code has them.", "Nothing tests how far the two crystals would react in time, or whether this interface could be grown. Other faces, endings or oxygen contents can give very different values."], "caution": "Some of these results are doubtful; see the notes after them.", "substrate": {"formula": "NdAlO3", "space_group": "R-3c", "lattice_lengths_A": [5.316, 5.316, 12.875], "face": "(11-20)", "cells_in_the_ending": 1, "outer_planes_before_relaxing": "O₂, Nd₂Al₂O at 1.2 Å, O at 1.5 Å, O₄ at 2.5 Å (the cut goes through a plane of O₄, and leaves it partly filled, with O₂)", "on_the_relaxed_bare_face": "each element's outermost atom lies at a depth of 0.0 Å for O, 0.9 Å for Nd and 1.1 Å for Al", "hse06_gap_eV": 5.68, "r2scan_rvv10_gap_without_spin_orbit_coupling_eV": 4.71, "spin_orbit_coupling_included": true, "bare_ionisation_energy_eV": 7.91, "bare_electron_affinity_eV": 2.24}, "film": {"formula": "MgTiO3", "space_group": "R-3", "lattice_lengths_A": [5.045, 5.045, 13.805], "face": "(10-14)", "cells_in_the_ending": 1, "outer_planes_before_relaxing": "O, O₂ at 0.7 Å, MgTi at 1.1 Å, MgTi at 1.5 Å (the cut goes through a plane of O₂, and leaves it partly filled, with O)", "on_the_relaxed_bare_face": "each element's outermost atom lies at a depth of 0.0 Å for O, 1.0 Å for Ti and 1.1 Å for Mg", "note": "The lattice lengths are the unstrained crystal's, and the bare levels the strained film's.", "hse06_gap_eV": 5.27, "r2scan_rvv10_gap_without_spin_orbit_coupling_eV": 4.02, "spin_orbit_coupling_included": false, "bare_ionisation_energy_eV": 8.37, "bare_electron_affinity_eV": 3.11}, "fit": "1 cell of MgTiO₃(10-14) on 1 of NdAlO₃(11-20), with [1-210] along [1-10-1], in 39.5 Å² and 140 atoms; the film is strained by +4.7% and +0.8% in the plane and −1.5% along its normal", "values": {"valence_offset_eV": -0.87, "conduction_offset_eV": -1.28, "work_of_separation_J_per_m2": 1.83, "shortest_distance_across_A": 1.84, "interface_dipole_eV": -0.41, "alignment": "staggered (type II), with the lower conduction edge in MgTiO₃ and the higher valence edge in NdAlO₃"}, "standard_errors": {}, "definitions": {"valence_offset_eV": "The film's valence edge less the substrate's.", "conduction_offset_eV": "The film's conduction edge less the substrate's.", "work_of_separation_J_per_m2": "The energy to part the interface into two relaxed slabs, with the film still strained.", "shortest_distance_across_A": "The shortest distance between an atom of the substrate and one of the film.", "interface_dipole_eV": "How far joining raises the film's levels against the substrate's, from where a common vacuum level puts them."}, "search": ["the learned potential PET-MAD, with D3's dispersion, relaxed 32 placings, and has a work of separation of 1.95 J/m² for this one", "NdAlO₃ ends, before relaxing and in one cell of its face, in O₂, Nd₂Al₂O at 1.2 Å, O at 1.5 Å, O₄ at 2.5 Å (the cut goes through a plane of O₄, and leaves it partly filled, with O₂)", "MgTiO₃ ends, before relaxing and in one cell of its face, in O, O₂ at 0.7 Å, MgTi at 1.1 Å, MgTi at 1.5 Å (the cut goes through a plane of O₂, and leaves it partly filled, with O)", "the potential has no spin, and was given La in place of Nd"], "other_endings": [], "bonding": "shortest distance across 1.84 Å (O–Al, the film's atom first); contacts within 1.17 times their covalent radii and 0.7 Å of both atoms' shortest: O–Al 2.5 per nm² at 1.84 Å, Ti–O 2.5 per nm² at 1.86 Å, Mg–O 2.5 per nm² at 2.03 Å, O–Nd 2.5 per nm² at 2.46 Å", "structure": {"cell_A": [[5.276, 0.0, 0.0], [-0.081, 7.49, 0.0], [0.0, 0.0, 50.4]], "symbols": "O O O Nd Nd Al Al O O O O O O Nd Nd Al Al O O O O O O Nd Nd Al Al O O O O O O Nd Nd Al Al O O O O O O Nd Nd Al Al O O O O O O Nd Nd Al Al O O O O O O Nd Nd Al Al O O O O O O Mg Ti Ti Mg O O O O O O Mg Ti Ti Mg O O O O O O Mg Ti Ti Mg O O O O O O Mg Ti Ti Mg O O O O O O Mg Ti Ti Mg O O O O O O Mg Ti Ti Mg O O O O O O Mg Ti Ti Mg O O O", "substrate_atoms": 70, "positions_from_the_learned_potential_A": [[1.61, 3.71, 6.56], [3.62, 0.03, 6.57], [-0.06, 5.62, 7.43], [2.58, 5.62, 7.49], [2.62, 1.87, 7.56], [4.99, 7.47, 7.68], [0.17, 3.77, 7.68], [5.26, 1.87, 7.63], [3.82, 3.82, 8.71], [1.33, 7.42, 8.72], [4.0, 7.41, 9.18], [1.15, 3.82, 9.18], [2.62, 1.87, 10.14], [5.26, 1.87, 10.27], [-0.06, 5.62, 10.31], [2.61, 3.73, 10.3], [2.63, 0.01, 10.3], [2.58, 5.62, 10.44], [1.2, 0.13, 11.52], [4.04, 3.62, 11.52], [1.4, 3.61, 11.79], [3.83, 0.13, 11.79], [-0.06, 5.62, 12.74], [2.58, 5.62, 12.99], [2.62, 1.87, 12.99], [-0.08, 7.49, 12.99], [-0.04, 3.74, 12.99], [-0.02, 1.87, 13.24], [3.79, 3.92, 14.19], [1.36, 7.31, 14.19], [4.0, 7.31, 14.45], [1.15, 3.92, 14.45], [2.62, 1.87, 15.4], [-0.02, 1.87, 15.65], [-0.06, 5.62, 15.65], [2.6, 3.74, 15.65], [2.56, 7.49, 15.65], [2.58, 5.62, 15.9], [1.19, 0.18, 16.85], [4.04, 3.57, 16.85], [1.4, 3.57, 17.1], [3.83, 0.18, 17.1], [-0.06, 5.62, 18.06], [2.58, 5.62, 18.31], [2.62, 1.87, 18.31], [-0.08, 7.49, 18.31], [-0.04, 3.74, 18.31], [-0.02, 1.87, 18.56], [3.8, 3.87, 19.52], [1.33, 7.34, 19.54], [3.97, 7.37, 19.75], [1.17, 3.9, 19.76], [2.56, 1.87, 20.79], [-0.01, 1.85, 21.02], [-0.06, 5.62, 21.0], [2.58, 3.73, 20.99], [2.64, 0.02, 20.99], [2.62, 5.63, 21.14], [1.22, 0.08, 22.23], [3.99, 3.57, 22.16], [1.39, 3.71, 22.52], [3.87, 0.18, 22.46], [5.1, 5.59, 23.43], [2.6, 5.59, 23.58], [2.62, 1.79, 23.87], [0.02, 0.0, 23.69], [5.07, 3.75, 23.61], [0.15, 1.97, 23.87], [3.6, 3.83, 24.83], [1.38, 7.15, 24.8], [0.27, 5.49, 43.84], [4.71, 0.65, 43.15], [3.12, 4.45, 43.2], [4.14, 2.72, 42.72], [4.16, 6.37, 42.88], [1.47, 4.93, 42.59], [1.27, 1.02, 42.33], [2.25, 6.76, 42.29], [0.75, 3.1, 42.22], [5.03, 5.87, 41.37], [2.96, 1.97, 41.28], [2.06, 4.67, 40.52], [0.47, 1.04, 40.46], [1.33, 6.66, 40.2], [1.35, 2.99, 40.23], [4.01, 1.42, 39.81], [3.96, 5.19, 39.8], [4.88, 3.33, 39.54], [3.22, 7.22, 39.49], [2.4, 2.4, 38.78], [0.25, 6.06, 38.59], [4.7, 1.22, 37.86], [3.05, 5.13, 37.85], [3.97, 3.27, 37.54], [3.92, 7.01, 37.52], [1.31, 5.48, 37.15], [1.34, 1.74, 37.14], [2.18, 7.36, 36.83], [0.61, 3.79, 36.83], [4.97, 6.44, 36.09], [2.93, 2.6, 35.92], [2.02, 5.25, 35.19], [0.45, 1.68, 35.19], [1.29, 7.3, 34.88], [1.31, 3.55, 34.86], [3.99, 2.02, 34.49], [3.93, 5.77, 34.47], [4.85, 3.91, 34.16], [3.28, 0.33, 34.16], [2.37, 2.98, 33.42], [0.25, 6.63, 33.26], [4.7, 1.79, 32.52], [3.05, 5.71, 32.52], [3.97, 3.84, 32.21], [3.99, 0.09, 32.19], [1.31, 6.05, 31.82], [1.33, 2.31, 31.8], [2.25, 0.45, 31.49], [0.6, 4.36, 31.5], [4.96, 7.0, 30.74], [2.92, 3.19, 30.6], [1.99, 5.87, 29.85], [0.44, 2.25, 29.82], [1.32, 0.38, 29.53], [1.3, 4.16, 29.57], [3.96, 2.6, 29.16], [3.9, 6.34, 29.1], [4.89, 4.5, 28.8], [3.23, 0.9, 28.85], [2.42, 3.64, 28.14], [0.14, 7.24, 27.82], [4.62, 2.39, 27.2], [2.94, 6.24, 27.14], [3.96, 4.37, 26.76], [3.81, 0.72, 26.83], [1.21, 6.48, 26.52], [1.16, 2.95, 26.82], [2.24, 1.45, 26.34], [0.68, 4.78, 26.13], [4.19, 0.08, 25.16]], "relaxed_positions_A": [[1.61, 3.71, 6.56], [3.62, 0.03, 6.57], [-0.06, 5.62, 7.43], [2.58, 5.62, 7.49], [2.62, 1.87, 7.56], [4.99, 7.47, 7.68], [0.17, 3.77, 7.68], [5.26, 1.87, 7.63], [3.82, 3.82, 8.71], [1.33, 7.42, 8.72], [4.0, 7.41, 9.18], [1.15, 3.82, 9.18], [2.62, 1.87, 10.14], [5.26, 1.87, 10.27], [-0.06, 5.62, 10.31], [2.61, 3.73, 10.3], [2.63, 0.01, 10.3], [2.58, 5.62, 10.44], [1.2, 0.13, 11.52], [4.04, 3.62, 11.52], [1.4, 3.61, 11.79], [3.83, 0.13, 11.79], [-0.06, 5.62, 12.74], [2.58, 5.62, 12.99], [2.62, 1.87, 12.99], [-0.08, 7.49, 12.99], [-0.04, 3.74, 12.99], [-0.02, 1.87, 13.24], [3.79, 3.92, 14.19], [1.36, 7.31, 14.19], [4.0, 7.31, 14.45], [1.15, 3.92, 14.45], [2.62, 1.87, 15.4], [-0.02, 1.87, 15.65], [-0.06, 5.62, 15.65], [2.6, 3.74, 15.65], [2.56, 7.49, 15.65], [2.58, 5.62, 15.9], [1.19, 0.18, 16.85], [4.04, 3.57, 16.85], [1.4, 3.57, 17.1], [3.83, 0.18, 17.1], [-0.06, 5.62, 18.06], [2.58, 5.62, 18.31], [2.62, 1.87, 18.31], [-0.08, 7.49, 18.31], [-0.04, 3.74, 18.31], [-0.02, 1.87, 18.56], [3.76, 3.89, 19.48], [1.37, 7.3, 19.5], [4.02, 7.37, 19.79], [1.13, 3.93, 19.8], [2.53, 1.88, 20.73], [-0.01, 1.84, 20.97], [-0.06, 5.62, 20.96], [2.59, 3.73, 20.97], [2.63, 0.02, 20.97], [2.65, 5.63, 21.16], [1.16, 0.09, 22.14], [4.05, 3.53, 22.09], [1.45, 3.7, 22.55], [3.81, 0.23, 22.48], [5.08, 5.59, 23.35], [2.64, 5.58, 23.52], [2.61, 1.81, 23.81], [0.03, 0.02, 23.64], [5.09, 3.74, 23.56], [0.18, 1.97, 23.87], [3.58, 3.83, 24.76], [1.44, 7.15, 24.69], [0.25, 5.49, 43.77], [4.69, 0.65, 43.09], [3.1, 4.45, 43.13], [4.11, 2.72, 42.66], [4.14, 6.37, 42.82], [1.45, 4.93, 42.52], [1.25, 1.03, 42.27], [2.23, 6.76, 42.22], [0.73, 3.1, 42.15], [5.01, 5.87, 41.31], [2.93, 1.98, 41.21], [2.04, 4.68, 40.46], [0.45, 1.05, 40.4], [1.31, 6.66, 40.14], [1.33, 2.99, 40.16], [3.99, 1.43, 39.75], [3.94, 5.19, 39.74], [4.86, 3.33, 39.48], [3.2, 7.22, 39.42], [2.38, 2.4, 38.71], [0.23, 6.07, 38.53], [4.68, 1.23, 37.79], [3.03, 5.14, 37.79], [3.95, 3.27, 37.48], [3.89, 7.02, 37.46], [1.29, 5.49, 37.09], [1.31, 1.74, 37.07], [2.16, 7.37, 36.76], [0.58, 3.79, 36.77], [4.95, 6.44, 36.02], [2.91, 2.61, 35.86], [2.0, 5.26, 35.13], [0.43, 1.68, 35.12], [1.27, 7.3, 34.81], [1.29, 3.56, 34.79], [3.97, 2.03, 34.42], [3.91, 5.77, 34.41], [4.83, 3.91, 34.1], [3.26, 0.33, 34.1], [2.35, 2.98, 33.36], [0.23, 6.64, 33.19], [4.68, 1.8, 32.46], [3.03, 5.71, 32.46], [3.95, 3.85, 32.15], [3.97, 0.1, 32.13], [1.29, 6.06, 31.76], [1.31, 2.31, 31.74], [2.23, 0.45, 31.43], [0.58, 4.36, 31.43], [4.93, 7.0, 30.68], [2.9, 3.2, 30.53], [1.96, 5.87, 29.79], [0.41, 2.25, 29.77], [1.29, 0.38, 29.45], [1.28, 4.16, 29.5], [3.94, 2.61, 29.09], [3.87, 6.34, 29.04], [4.86, 4.51, 28.75], [3.21, 0.9, 28.78], [2.38, 3.64, 28.07], [0.13, 7.24, 27.76], [4.61, 2.4, 27.15], [2.89, 6.25, 27.07], [3.93, 4.36, 26.68], [3.79, 0.72, 26.77], [1.17, 6.49, 26.41], [1.14, 2.95, 26.71], [2.26, 1.48, 26.22], [0.65, 4.78, 26.04], [4.27, 0.04, 25.16]], "largest_force_eV_per_A": 0.028}, "notes_on_the_results": {"warnings": ["NdAlO₃'s bare levels, and so the dipole, are those of its partly filled plane, and may be far from a real surface's. So may the line-up, where the crystals hardly bond.", "MgTiO₃'s bare levels, and so the dipole, are those of its partly filled plane, and may be far from a real surface's. So may the line-up, where the crystals hardly bond."]}, "run_times": ["structure search with the learned potential PET-MAD and D3 (140 atoms): 662 s on 16 vCPUs (AMD EPYC).", "r²SCAN+rVV10 potentials and edges of a bulk crystal in our DFT code, 2 runs (10 atoms): 5 s each on 16 vCPUs (AMD EPYC).", "HSE06 band edges of a bulk crystal in our DFT code (10 atoms): 22 s on 16 vCPUs (AMD EPYC).", "HSE06 band edges of a bulk crystal in our DFT code (10 atoms): 7 s on 16 vCPUs (AMD EPYC).", "r²SCAN+rVV10 relaxation of a slab in our DFT code, 3 runs (70 to 140 atoms): 32 to 1,484 s each on 16 vCPUs (AMD EPYC, Intel Xeon).", "r²SCAN+rVV10 single point of a slab in our DFT code, 3 runs (70 to 140 atoms): 30 to 163 s each on 16 vCPUs (AMD EPYC, Intel Xeon)."]}